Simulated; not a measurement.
{"material": "C2/m As₂Te₃(201) on P-4m2 InGaAs₂(100) [zincblende (110)]", "family": "junctions of semiconductors and insulators", "design": {"substrate": "InGaAs2", "film": "As2Te3", "fit": 1}, "method": "One abrupt interface between two stoichiometric slabs in vacuum, at 0 K, with the film strained to the substrate. Indices are on the axes of each space group's standard setting. Each crystal was relaxed beforehand in r²SCAN+rVV10 in VASP. The learned potential PET-MAD ranked its faces and endings, and with D3 chose the arrangement, and but for magnetic metals and some other magnets set the film's thinning and inner displacements and each slab's far face, which DFT holds as they are. r²SCAN+rVV10 in our DFT code (PAW, 480 eV, dipole correction) relaxed up to 6 Å on each side of the interface, and the same atoms of each slab alone, for up to three pairs of endings. The values are those of the pair with the highest work of separation less the cost of its two cuts, which is the potential's less what the bare slabs gain in DFT. Band edges are those of the unstrained bulk crystals in HSE06, plus any spin–orbit shift from r²SCAN in VASP, lined up by the atoms' potentials in each slab's middle, and followed to the interface along any field there.", "check_against_measurements": {"summary": "The valence offsets were compared with published measurements on 103 pairs, whatever face was measured, and the conduction offsets on 40, many of them derived from measured gaps. They were 0.91 and 0.93 eV off (root mean square). Half of the valence offsets were within 0.38 eV, but 19 missed by over 1 eV, and the worst by 3.9 eV. Sorted afterwards, those with a face that is said to be made neutral by a partly filled plane, or with a warning of a field, did no better than predicting no change, and those with a gap of over 6 eV were about 1.2 eV off. The work and the dipole are unchecked. About a fifth of the library was added after this comparison: most of its magnets, ordered alloys and semimetals, every crystal of over 24 atoms, and those with Pr, Nd or a noble gas.", "properties": {"valence offset": {"bar": "missed, with a mean error in a change of 0.92 eV, against a bar of 0.35 and 1.76 for predicting no change", "least_change_taken_as_resolved": "0.95 eV"}, "conduction offset": {"bar": "missed, with a mean error in a change of 0.70 eV, against a bar of 0.35 and 1.42 for predicting no change", "least_change_taken_as_resolved": "0.95 eV"}}}, "known_limit": "Our DFT code often warns that a k-mesh, which is shifted off Γ, lacks the crystal's symmetry. For 107 bulk crystals with that warning, the HSE06 gaps were within 0.1 eV of VASP's. Its effect on the slabs is untested.", "warnings": ["Spin–orbit coupling may close or invert As₂Te₃'s gap, which these edges don't allow for, so they may be out by a few tenths of an eV.", "Under this face, InGaAs₂'s ordered cell has planes with unlike shares of In and Ga, where a random alloy's are alike. So its bare levels and the values belong to this ordering and ending, and needn't be the alloy's.", "InGaAs₂ is a small ordered cell, which stands for a crystal whose mixed atoms are usually disordered. Its gap and band edges may differ from a random one's by a few tenths of an eV.", "Nothing tests how far the two crystals would react in time, or whether this interface could be grown. Other faces, endings or oxygen contents can give very different values."], "substrate": {"formula": "InGaAs2", "space_group": "P-4m2", "lattice_lengths_A": [4.129, 4.129, 5.929], "face": "(100)", "cells_in_the_ending": 1, "outer_planes_before_relaxing": "InAs, GaAs at 2.1 Å", "on_the_relaxed_bare_face": "each element's outermost atom lies at a depth of 0.0 Å for As, 0.6 Å for In and 2.2 Å for Ga", "hse06_gap_eV": 0.56, "r2scan_rvv10_gap_without_spin_orbit_coupling_eV": 0.33, "spin_orbit_coupling_included": true, "bare_ionisation_energy_eV": 4.94, "bare_electron_affinity_eV": 4.38}, "film": {"formula": "As2Te3", "space_group": "C2/m", "lattice_lengths_A": [14.653, 4.022, 10.022], "face": "(201)", "cells_in_the_ending": 1, "outer_planes_before_relaxing": "Te, Te at 0.6 Å, AsTe at 1.3 Å, As at 1.9 Å", "on_the_relaxed_bare_face": "each element's outermost atom lies at a depth of 0.0 Å for Te and 1.5 Å for As", "note": "The lattice lengths are the unstrained crystal's, and the bare levels the strained film's.", "hse06_gap_eV": 0.67, "r2scan_rvv10_gap_without_spin_orbit_coupling_eV": 0.57, "spin_orbit_coupling_included": true, "bare_ionisation_energy_eV": 4.95, "bare_electron_affinity_eV": 4.28}, "fit": "3 cells of As₂Te₃(201) on 6 of InGaAs₂(100), with [010] along [001], in 146.9 Å² and 264 atoms; the film is strained by −1.7% and −3.9% in the plane and +2.7% along its normal", "values": {"valence_offset_eV": -0.37, "conduction_offset_eV": -0.26, "work_of_separation_J_per_m2": 0.31, "shortest_distance_across_A": 3.04, "interface_dipole_eV": -0.36, "alignment": "staggered (type II), with the lower conduction edge in As₂Te₃ and the higher valence edge in InGaAs₂"}, "standard_errors": {}, "definitions": {"valence_offset_eV": "The film's valence edge less the substrate's.", "conduction_offset_eV": "The film's conduction edge less the substrate's.", "work_of_separation_J_per_m2": "The energy to part the interface into two relaxed slabs, with the film still strained.", "shortest_distance_across_A": "The shortest distance between an atom of the substrate and one of the film.", "interface_dipole_eV": "How far joining raises the film's levels against the substrate's, from where a common vacuum level puts them."}, "search": ["the learned potential PET-MAD, with D3's dispersion, relaxed 32 placings of 2 pairs of endings, and has a work of separation of 0.30 J/m² for this one", "InGaAs₂ ends, before relaxing and in one cell of its face, in InAs, GaAs at 2.1 Å", "As₂Te₃ ends, before relaxing and in one cell of its face, in Te, Te at 0.6 Å, AsTe at 1.3 Å, As at 1.9 Å", "InGaAs₂'s indices are on its ordered cell's axes, and its (100) is the (110) face of its parent zincblende"], "other_endings": ["in the same DFT with InGaAs₂ ending in GaAs, InAs at 2.1 Å, which ranks 0.03 J/m² behind: valence offset −0.20 eV, conduction offset −0.09 eV, dipole −0.42 eV and work of separation 0.28 J/m², with a bare ionisation energy of 5.18 eV for InGaAs₂ and Te–Ga nearest across (its joined cell's furthest atom, of Ga, moved 0.65 Å)"], "bonding": "shortest distance across 3.04 Å (Te–In, the film's atom first); contacts within 1.17 times their covalent radii and 0.7 Å of both atoms' shortest: Te–In 1.4 per nm² at 3.04–3.06 Å", "structure": {"cell_A": [[0.0, 11.858, 0.0], [-12.386, -5.929, 0.0], [0.0, 0.0, 60.48]], "symbols": "Ga As In As Ga As In As Ga As In As Ga As In As Ga As In As Ga As In As Ga As In As Ga As In As Ga As In As Ga As In As Ga As In As Ga As In As Ga As In As Ga As In As Ga As In As Ga As In As Ga As In As Ga As In As Ga As In As Ga As In As Ga As In As Ga As In As Ga As In As Ga As In As Ga As In As Ga As In As Ga As In As Ga As In As Ga As In As Ga As In As Ga As In As Ga As In As Ga As In As Ga As In As Ga As In As Ga As In As Te Te As Te As As Te As Te Te Te Te As Te As As Te As Te Te Te Te As Te As As Te As Te Te Te Te As Te As As Te As Te Te Te Te As Te As As Te As Te Te Te Te As Te As As Te As Te Te Te Te As Te As As Te As Te Te Te Te As Te As As Te As Te Te Te Te As Te As As Te As Te Te Te Te As Te As As Te As Te Te Te Te As Te As As Te As Te Te Te Te As Te As As Te As Te Te", "substrate_atoms": 144, "positions_from_the_learned_potential_A": [[-6.2, 2.57, 7.33], [-8.26, 1.47, 6.56], [-8.26, 0.03, 8.79], [-6.19, 4.35, 8.99], [-6.19, 2.94, 11.03], [-8.26, 1.56, 10.96], [-8.26, 0.0, 13.07], [-6.19, 4.33, 13.07], [-6.19, 2.96, 15.13], [-8.26, 1.6, 15.13], [-8.26, 0.0, 17.19], [-6.19, 4.33, 17.19], [-6.19, 2.96, 19.26], [-8.26, 1.6, 19.26], [-8.26, 0.0, 21.32], [-6.19, 4.33, 21.32], [-6.19, 2.96, 23.39], [-8.26, 1.6, 23.39], [-8.26, -0.01, 25.44], [-6.2, 4.32, 25.45], [-6.18, 3.01, 27.56], [-8.24, 1.63, 27.5], [-8.24, -0.35, 29.15], [-6.2, 4.11, 29.78], [-6.2, 8.5, 7.33], [-8.26, 7.4, 6.56], [-8.26, 5.96, 8.79], [-6.19, -1.58, 8.99], [-6.19, 8.87, 11.03], [-8.26, 7.49, 10.96], [-8.26, 5.93, 13.07], [-6.19, -1.6, 13.07], [-6.19, 8.89, 15.13], [-8.26, 7.53, 15.13], [-8.26, 5.93, 17.19], [-6.19, -1.6, 17.19], [-6.19, 8.89, 19.26], [-8.26, 7.53, 19.26], [-8.26, 5.93, 21.32], [-6.19, -1.6, 21.32], [-6.19, 8.89, 23.39], [-8.26, 7.53, 23.39], [-8.26, 5.96, 25.46], [-6.2, -1.62, 25.46], [-6.19, -2.92, 27.59], [-8.26, 7.56, 27.57], [-8.27, 5.53, 29.18], [-6.19, -1.76, 29.8], [-2.07, 2.57, 7.33], [-4.13, 1.47, 6.56], [-4.13, 0.03, 8.79], [-2.07, 4.35, 8.99], [-2.06, 2.94, 11.03], [-4.13, 1.56, 10.96], [-4.13, 0.0, 13.07], [-2.06, 4.33, 13.07], [-2.06, 2.96, 15.13], [-4.13, 1.6, 15.13], [-4.13, 0.0, 17.19], [-2.06, 4.33, 17.19], [-2.06, 2.96, 19.26], [-4.13, 1.6, 19.26], [-4.13, 0.0, 21.32], [-2.06, 4.33, 21.32], [-2.06, 2.96, 23.39], [-4.13, 1.6, 23.39], [-4.14, 0.01, 25.45], [-2.06, 4.33, 25.43], [-2.04, 2.99, 27.51], [-4.12, 1.64, 27.53], [-4.11, -0.33, 29.21], [-2.07, 4.2, 29.61], [-2.07, 8.5, 7.33], [-4.13, 7.4, 6.56], [-4.13, 5.96, 8.79], [-2.07, 10.27, 8.99], [-2.06, 8.87, 11.03], [-4.13, 7.49, 10.96], [-4.13, 5.93, 13.07], [-2.06, 10.26, 13.07], [-2.06, 8.89, 15.13], [-4.13, 7.53, 15.13], [-4.13, 5.93, 17.19], [-2.06, 10.26, 17.19], [-2.06, 8.89, 19.26], [-4.13, 7.53, 19.26], [-4.13, 5.93, 21.32], [-2.06, 10.26, 21.32], [-2.06, 8.89, 23.39], [-4.13, 7.53, 23.39], [-4.14, 5.93, 25.45], [-2.06, 10.27, 25.41], [-2.07, 8.91, 27.45], [-4.15, 7.55, 27.52], [-4.17, 5.6, 29.22], [-2.07, 10.01, 29.61], [-10.33, -3.36, 7.33], [-0.0, 1.47, 6.56], [-12.39, -5.9, 8.79], [-10.32, -1.58, 8.99], [-10.32, -2.98, 11.03], [-12.38, -4.36, 10.96], [0.0, 0.0, 13.07], [-10.32, -1.6, 13.07], [-10.32, -2.96, 15.13], [0.0, 1.6, 15.13], [0.0, 0.0, 17.19], [-10.32, -1.6, 17.19], [-10.32, -2.96, 19.26], [0.0, 1.6, 19.26], [0.0, 0.0, 21.32], [-10.32, -1.6, 21.32], [-10.32, -2.96, 23.39], [0.0, 1.6, 23.39], [-12.37, -5.91, 25.47], [-10.32, -1.62, 25.46], [-10.33, -2.9, 27.61], [-12.37, -4.31, 27.57], [-12.36, 5.56, 29.24], [-10.31, -1.72, 29.79], [-10.33, 2.57, 7.33], [-0.0, 7.4, 6.56], [-12.39, 0.03, 8.79], [-10.32, 4.35, 8.99], [-10.32, 2.94, 11.03], [-12.38, 1.56, 10.96], [0.0, 5.93, 13.07], [-10.32, 4.33, 13.07], [-10.32, 2.96, 15.13], [0.0, 7.53, 15.13], [0.0, 5.93, 17.19], [-10.32, 4.33, 17.19], [-10.32, 2.96, 19.26], [0.0, 7.53, 19.26], [0.0, 5.93, 21.32], [-10.32, 4.33, 21.32], [-10.32, 2.96, 23.39], [0.0, 7.53, 23.39], [-12.37, -0.0, 25.45], [-10.31, 4.33, 25.45], [-10.32, 2.99, 27.54], [-12.38, 1.62, 27.5], [-12.37, -0.16, 29.39], [-10.3, 4.07, 29.76], [-4.58, 1.48, 53.92], [-1.18, -0.48, 53.37], [-6.78, 5.44, 52.53], [-10.04, -4.44, 52.6], [-3.57, -0.49, 52.05], [-0.5, 1.49, 51.47], [-6.28, 7.42, 50.78], [-9.66, 5.45, 50.79], [-2.86, 1.49, 50.14], [-11.96, 5.45, 49.54], [-8.88, 7.42, 48.14], [-5.58, 5.43, 47.49], [-11.19, -4.43, 46.9], [-2.15, -0.54, 46.69], [-7.99, 5.43, 46.19], [-4.91, -0.48, 45.61], [-10.75, 5.49, 45.09], [-1.72, 1.48, 44.87], [-7.33, 7.42, 44.31], [-4.05, 1.47, 43.66], [-0.94, 11.37, 42.31], [-10.03, -4.46, 41.65], [-3.25, -0.47, 41.06], [-6.6, 5.39, 40.86], [-0.05, 1.48, 40.35], [-9.36, 5.45, 39.77], [-2.81, 1.53, 39.25], [-6.17, 7.41, 39.03], [-11.78, 5.45, 38.47], [-8.5, 7.4, 37.82], [-5.46, 5.39, 36.41], [-2.16, -0.56, 35.84], [-7.75, 5.42, 35.12], [-11.1, -4.46, 35.31], [-4.53, -0.5, 34.44], [-1.41, 1.55, 33.95], [-7.3, 7.38, 33.31], [-10.54, 5.48, 33.51], [-3.78, 1.45, 32.56], [-0.41, 11.46, 32.22], [-4.58, 9.39, 53.92], [-1.18, 7.42, 53.37], [-6.78, 1.49, 52.53], [-10.04, 3.47, 52.6], [-3.57, 7.41, 52.05], [-0.5, 9.4, 51.47], [-6.28, 3.46, 50.78], [-9.66, 1.49, 50.79], [-2.86, 9.39, 50.14], [-11.96, 1.5, 49.54], [-8.88, 3.47, 48.14], [-5.58, 1.47, 47.49], [-11.19, 3.48, 46.9], [-2.15, 7.37, 46.69], [-7.99, 1.48, 46.19], [-4.91, 7.43, 45.61], [-10.75, 1.53, 45.09], [-1.72, 9.38, 44.87], [-7.33, 3.47, 44.31], [-4.05, 9.37, 43.66], [-0.94, 7.42, 42.31], [-10.03, 3.45, 41.65], [-3.25, 7.43, 41.06], [-6.6, 1.44, 40.86], [-0.05, 9.38, 40.35], [-9.36, 1.5, 39.77], [-2.81, 9.44, 39.25], [-6.17, 3.45, 39.03], [-11.78, 1.49, 38.47], [-8.5, 3.44, 37.82], [-5.41, 1.48, 36.39], [-2.13, 7.39, 35.8], [-7.73, 1.48, 35.14], [-11.06, 3.37, 35.11], [-4.53, 7.41, 34.48], [-1.48, 9.39, 34.02], [-7.33, 3.43, 33.32], [-10.57, 1.44, 33.29], [-3.85, 9.34, 32.63], [-0.41, 7.41, 31.91], [-4.58, 5.43, 53.92], [-1.18, 3.47, 53.37], [-6.78, -2.47, 52.53], [-10.04, -0.48, 52.6], [-3.57, 3.46, 52.05], [-0.5, 5.44, 51.47], [-6.28, -0.49, 50.78], [-9.66, -2.46, 50.79], [-2.86, 5.44, 50.14], [-11.96, -2.46, 49.54], [-8.88, -0.49, 48.14], [-5.58, -2.48, 47.49], [-11.19, -0.47, 46.9], [-2.15, 3.42, 46.69], [-7.99, -2.48, 46.19], [-4.91, 3.47, 45.61], [-10.75, -2.42, 45.09], [-1.72, 5.43, 44.87], [-7.33, -0.48, 44.31], [-4.05, 5.42, 43.66], [-0.94, 3.47, 42.31], [-10.03, -0.5, 41.65], [-3.25, 3.48, 41.06], [-6.6, -2.51, 40.86], [-0.05, 5.43, 40.35], [-9.36, -2.46, 39.77], [-2.81, 5.49, 39.25], [-6.17, -0.5, 39.03], [-11.78, -2.46, 38.47], [-8.5, -0.51, 37.82], [-5.45, -2.46, 36.43], [-2.16, 3.56, 35.84], [-7.72, -2.48, 35.12], [-11.08, -0.45, 35.13], [-4.54, 3.46, 34.5], [-1.39, 5.42, 33.84], [-7.3, -0.47, 33.32], [-10.51, -2.54, 33.55], [-3.85, 5.49, 32.6], [-0.33, 3.35, 32.12]], "relaxed_positions_A": [[-6.2, 2.57, 7.33], [-8.26, 1.47, 6.56], [-8.26, 0.03, 8.79], [-6.19, 4.35, 8.99], [-6.19, 2.94, 11.03], [-8.26, 1.56, 10.96], [-8.26, 0.0, 13.07], [-6.19, 4.33, 13.07], [-6.19, 2.96, 15.13], [-8.26, 1.6, 15.13], [-8.26, 0.0, 17.19], [-6.19, 4.33, 17.19], [-6.19, 2.96, 19.26], [-8.26, 1.6, 19.26], [-8.26, 0.0, 21.32], [-6.19, 4.33, 21.32], [-6.19, 2.96, 23.39], [-8.26, 1.6, 23.39], [-8.25, -0.01, 25.44], [-6.2, 4.32, 25.45], [-6.18, 3.01, 27.56], [-8.23, 1.62, 27.51], [-8.22, -0.35, 29.16], [-6.2, 4.09, 29.78], [-6.2, 8.5, 7.33], [-8.26, 7.4, 6.56], [-8.26, 5.96, 8.79], [-6.19, -1.58, 8.99], [-6.19, 8.87, 11.03], [-8.26, 7.49, 10.96], [-8.26, 5.93, 13.07], [-6.19, -1.6, 13.07], [-6.19, 8.89, 15.13], [-8.26, 7.53, 15.13], [-8.26, 5.93, 17.19], [-6.19, -1.6, 17.19], [-6.19, 8.89, 19.26], [-8.26, 7.53, 19.26], [-8.26, 5.93, 21.32], [-6.19, -1.6, 21.32], [-6.19, 8.89, 23.39], [-8.26, 7.53, 23.39], [-8.25, 5.95, 25.47], [-6.19, -1.62, 25.46], [-6.18, -2.91, 27.6], [-8.25, 7.57, 27.57], [-8.26, 5.53, 29.17], [-6.18, -1.78, 29.81], [-2.07, 2.57, 7.33], [-4.13, 1.47, 6.56], [-4.13, 0.03, 8.79], [-2.07, 4.35, 8.99], [-2.06, 2.94, 11.03], [-4.13, 1.56, 10.96], [-4.13, 0.0, 13.07], [-2.06, 4.33, 13.07], [-2.06, 2.96, 15.13], [-4.13, 1.6, 15.13], [-4.13, 0.0, 17.19], [-2.06, 4.33, 17.19], [-2.06, 2.96, 19.26], [-4.13, 1.6, 19.26], [-4.13, 0.0, 21.32], [-2.06, 4.33, 21.32], [-2.06, 2.96, 23.39], [-4.13, 1.6, 23.39], [-4.14, 0.01, 25.46], [-2.06, 4.33, 25.43], [-2.04, 2.99, 27.5], [-4.12, 1.63, 27.54], [-4.11, -0.3, 29.27], [-2.05, 4.2, 29.61], [-2.07, 8.5, 7.33], [-4.13, 7.4, 6.56], [-4.13, 5.96, 8.79], [-2.07, 10.27, 8.99], [-2.06, 8.87, 11.03], [-4.13, 7.49, 10.96], [-4.13, 5.93, 13.07], [-2.06, 10.26, 13.07], [-2.06, 8.89, 15.13], [-4.13, 7.53, 15.13], [-4.13, 5.93, 17.19], [-2.06, 10.26, 17.19], [-2.06, 8.89, 19.26], [-4.13, 7.53, 19.26], [-4.13, 5.93, 21.32], [-2.06, 10.26, 21.32], [-2.06, 8.89, 23.39], [-4.13, 7.53, 23.39], [-4.14, 5.92, 25.45], [-2.06, 10.27, 25.41], [-2.07, 8.91, 27.46], [-4.14, 7.55, 27.53], [-4.18, 5.59, 29.23], [-2.06, 10.03, 29.61], [-10.33, -3.36, 7.33], [-0.0, 1.47, 6.56], [-12.39, -5.9, 8.79], [-10.32, -1.58, 8.99], [-10.32, -2.98, 11.03], [-12.38, -4.36, 10.96], [0.0, 0.0, 13.07], [-10.32, -1.6, 13.07], [-10.32, -2.96, 15.13], [0.0, 1.6, 15.13], [0.0, 0.0, 17.19], [-10.32, -1.6, 17.19], [-10.32, -2.96, 19.26], [0.0, 1.6, 19.26], [0.0, 0.0, 21.32], [-10.32, -1.6, 21.32], [-10.32, -2.96, 23.39], [0.0, 1.6, 23.39], [-12.37, -5.92, 25.46], [-10.31, -1.62, 25.46], [-10.31, -2.89, 27.6], [-12.35, -4.3, 27.55], [-12.33, 5.54, 29.18], [-10.29, -1.74, 29.78], [-10.33, 2.57, 7.33], [-0.0, 7.4, 6.56], [-12.39, 0.03, 8.79], [-10.32, 4.35, 8.99], [-10.32, 2.94, 11.03], [-12.38, 1.56, 10.96], [0.0, 5.93, 13.07], [-10.32, 4.33, 13.07], [-10.32, 2.96, 15.13], [0.0, 7.53, 15.13], [0.0, 5.93, 17.19], [-10.32, 4.33, 17.19], [-10.32, 2.96, 19.26], [0.0, 7.53, 19.26], [0.0, 5.93, 21.32], [-10.32, 4.33, 21.32], [-10.32, 2.96, 23.39], [0.0, 7.53, 23.39], [-12.37, -0.01, 25.45], [-10.31, 4.33, 25.45], [-10.3, 2.98, 27.54], [-12.37, 1.62, 27.5], [-12.34, -0.17, 29.38], [-10.29, 4.05, 29.74], [-4.61, 1.47, 53.95], [-1.21, -0.49, 53.4], [-6.81, 5.43, 52.56], [-10.07, -4.45, 52.63], [-3.61, -0.5, 52.09], [-0.53, 1.48, 51.5], [-6.31, 7.41, 50.81], [-9.69, 5.44, 50.82], [-2.89, 1.48, 50.17], [-12.0, 5.44, 49.57], [-8.91, 7.41, 48.17], [-5.61, 5.42, 47.52], [-11.22, -4.44, 46.93], [-2.18, -0.55, 46.72], [-8.02, 5.42, 46.22], [-4.94, -0.49, 45.64], [-10.78, 5.48, 45.12], [-1.75, 1.47, 44.9], [-7.36, 7.41, 44.34], [-4.08, 1.46, 43.69], [-0.97, 11.36, 42.34], [-10.06, -4.46, 41.68], [-3.29, -0.48, 41.09], [-6.63, 5.38, 40.89], [-0.08, 1.47, 40.38], [-9.39, 5.44, 39.8], [-2.84, 1.52, 39.28], [-6.2, 7.4, 39.06], [-11.81, 5.44, 38.5], [-8.53, 7.39, 37.85], [-5.42, 5.39, 36.41], [-2.16, -0.53, 35.82], [-7.74, 5.42, 35.16], [-11.25, -4.46, 35.36], [-4.55, -0.5, 34.43], [-1.43, 1.52, 33.91], [-7.27, 7.39, 33.36], [-10.58, 5.48, 33.59], [-3.82, 1.45, 32.53], [-0.38, 11.42, 32.19], [-4.61, 9.38, 53.95], [-1.21, 7.41, 53.4], [-6.81, 1.48, 52.56], [-10.07, 3.46, 52.63], [-3.61, 7.41, 52.09], [-0.53, 9.39, 51.5], [-6.31, 3.45, 50.81], [-9.69, 1.48, 50.82], [-2.89, 9.38, 50.17], [-12.0, 1.49, 49.57], [-8.91, 3.46, 48.17], [-5.61, 1.46, 47.52], [-11.22, 3.47, 46.93], [-2.18, 7.36, 46.72], [-8.02, 1.47, 46.22], [-4.94, 7.42, 45.64], [-10.78, 1.52, 45.12], [-1.75, 9.37, 44.9], [-7.36, 3.46, 44.34], [-4.08, 9.37, 43.69], [-0.97, 7.41, 42.34], [-10.06, 3.44, 41.68], [-3.29, 7.42, 41.09], [-6.63, 1.43, 40.89], [-0.08, 9.37, 40.38], [-9.39, 1.49, 39.8], [-2.84, 9.43, 39.28], [-6.2, 3.44, 39.06], [-11.81, 1.49, 38.5], [-8.53, 3.44, 37.85], [-5.38, 1.47, 36.41], [-2.12, 7.38, 35.8], [-7.72, 1.47, 35.21], [-11.14, 3.36, 35.16], [-4.54, 7.42, 34.49], [-1.51, 9.38, 34.03], [-7.3, 3.43, 33.39], [-10.62, 1.44, 33.34], [-3.86, 9.35, 32.64], [-0.42, 7.42, 31.91], [-4.61, 5.43, 53.95], [-1.21, 3.46, 53.4], [-6.81, -2.48, 52.56], [-10.07, -0.49, 52.63], [-3.61, 3.45, 52.09], [-0.53, 5.44, 51.5], [-6.31, -0.5, 50.81], [-9.69, -2.47, 50.82], [-2.89, 5.43, 50.17], [-12.0, -2.47, 49.57], [-8.91, -0.49, 48.17], [-5.61, -2.49, 47.52], [-11.22, -0.48, 46.93], [-2.18, 3.41, 46.72], [-8.02, -2.48, 46.22], [-4.94, 3.46, 45.64], [-10.78, -2.43, 45.12], [-1.75, 5.42, 44.9], [-7.36, -0.49, 44.34], [-4.08, 5.41, 43.69], [-0.97, 3.46, 42.34], [-10.06, -0.51, 41.68], [-3.29, 3.47, 41.09], [-6.63, -2.52, 40.89], [-0.08, 5.42, 40.38], [-9.39, -2.47, 39.8], [-2.84, 5.48, 39.28], [-6.2, -0.51, 39.06], [-11.81, -2.47, 38.5], [-8.53, -0.52, 37.85], [-5.44, -2.48, 36.43], [-2.13, 3.52, 35.8], [-7.74, -2.48, 35.16], [-11.2, -0.46, 35.17], [-4.55, 3.46, 34.52], [-1.42, 5.41, 33.8], [-7.29, -0.48, 33.38], [-10.56, -2.54, 33.61], [-3.88, 5.46, 32.6], [-0.35, 3.36, 32.1]], "largest_force_eV_per_A": 0.02}, "run_times": ["structure search with the learned potential PET-MAD and D3 (264 atoms): 498 s on 16 vCPUs (Intel Xeon).", "r²SCAN+rVV10 potentials and edges of a bulk crystal in our DFT code, 2 runs (4 to 10 atoms): 6 s each on 16 vCPUs (AMD EPYC).", "HSE06 band edges of a bulk crystal in our DFT code, 2 runs (4 to 10 atoms): 7 to 19 s each on 16 vCPUs (AMD EPYC).", "r²SCAN+rVV10 relaxation of a slab in our DFT code, 5 runs (120 to 264 atoms): 101 to 3,033 s each on 16 vCPUs (AMD EPYC, Intel Xeon).", "r²SCAN+rVV10 single point of a slab in our DFT code, 5 runs (120 to 264 atoms): 83 to 480 s each on 16 vCPUs (AMD EPYC)."]}